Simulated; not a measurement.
{"formula": "Cs3NaIrO4", "space_group": "C2/c", "property": "orbital make-up of the electronic states", "method": {"name": "r²SCAN, with Löwdin's projections of the states", "program": "our DFT code", "known_error": "In our tests on 61 crystals, our DFT code and VASP agreed within 0.05 eV on a centre and 1 point on a share nine times in ten, but another choice of orbitals often changes a share by 10 to 60% of itself, and typically moves a centre by 0.1 eV, or by 0.3 for an early metal's d and 0.7 for a metal's p."}, "notes": ["Our DFT code projects the states on free atoms' orbitals, made orthogonal by Löwdin's method, and our own script averages over energy, so counts and shares are approximate.", "A shell's centre is the mean energy of the middle 80% of its filled states, over all its element's atoms, and its marks are the means around their 10% and 90% points. Its count includes its share of the bonds, so a formally empty shell has one too.", "What a shell has below the lowest energy that is counted, as in the 2s bands of N, O and F, is left out, so its count can be short.", "Energies are from the valence-band top, and states are counted down to −12 eV, or −17 for Cs 5p. A shell may have gaps between its marks, so its centre is a mean and needn't be a level. Weight in a distant band can pull a mark far out, and the centre too.", "The shares of the highest filled and the lowest empty state are means over any states that are degenerate with them. Those within 0.3 eV can differ, since a flatter band nearby can outweigh that state.", "The rest of the states lies in shells that aren't named, such as most elements' outer s, or in no orbital, as between the atoms. Most metals' empty p shells aren't projected on, so their neighbours' counts and shares take in part of that weight.", "The empty d shell of Cs isn't projected on, so the other atoms' shares take in part of that weight.", "These states are calculated without spin–orbit coupling, which would split Cs 5p and Ir 5d.", "The remaining notes are on the crystal's structure and ground state.", "The magnetic orders were compared without spin–orbit coupling, which is strong on Ir, and can change which is lowest.", "r²SCAN can choose the wrong magnetic order, or give one to a crystal that really has none."], "caution": "The crystal's structure or ground state is in some doubt; see the notes after the results.", "structure": {"cell": {"a": 10.879, "b": 11.039, "c": 6.859, "beta": 96.5}, "sites": [["Cs", "4e", 0, 0.0979, 0.25], ["Cs", "8f", 0.1631, 0.4207, 0.4354], ["Na", "4e", 0, 0.7729, 0.25], ["Ir", "4c", 0.25, 0.25, 0], ["O", "8f", 0.0935, 0.3262, 0.0178], ["O", "8f", 0.1656, 0.1141, 0.8733]], "relaxed_in": "r²SCAN", "starting_structure": "a guess, made by putting other elements into another crystal's structure, and relaxing or resizing it with learned potentials"}, "values": {"filled_shells": {"Cs 5p": {"electrons_per_atom": 5.9, "centre_eV": -8.91, "lower_mark_eV": -9.5, "upper_mark_eV": -8.2}, "Ir 5d": {"electrons_per_atom": 6.7, "centre_eV": -3.7, "lower_mark_eV": -5.8, "upper_mark_eV": -0.4}, "O 2p": {"electrons_per_atom": 5.1, "centre_eV": -2.85, "lower_mark_eV": -5.4, "upper_mark_eV": -1.0}}, "shares_within_0.3_eV_of_the_valence_band_top_percent": {"O 2p": 52, "Ir 5d": 42, "the rest": 7}, "shares_within_0.3_eV_of_the_conduction_band_bottom_percent": {"Ir 5d": 51, "O 2p": 43, "the rest": 6}, "shares_of_the_highest_filled_state_percent": {"O 2p": 53, "Ir 5d": 41, "the rest": 6}, "shares_of_the_lowest_empty_state_percent": {"Ir 5d": 50, "O 2p": 40, "the rest": 10}}, "ground_state": {"method": "r²SCAN", "program": "our DFT code", "energy_above_hull_meV_per_atom": 0, "magnetic_order": "antiferromagnetic"}, "notes_on_the_results": {"notes": ["The highest energy at which Cs 5p holds most of the states is −8.26 eV, and the next band begins 2.25 eV above that.", "The remaining notes are on the crystal's structure and ground state.", "Without a U, the gap in r²SCAN of a compound with moments on an open d shell can be several times too narrow."]}, "run_times": {"this_property": ["Our DFT code, r²SCAN single point with density of states (18 atoms, 4×4×4 k-mesh, 392-point k-mesh for the density of states, spin-polarised): 90 s on 16 vCPUs (AMD EPYC)."]}}